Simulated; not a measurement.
{"series": "Adsorption of CH4 on bixbyite In₂O₃(111)", "what_changes": "how the surface is ended", "about": "These values are gathered from the members' own records, and the series may have further members that aren't given here. A pair of members is compared in the methods that have both. The methods disagree on it if two put it in opposite orders, each by more than any stated margin, and it's otherwise too close to tell if one is within that margin. Signs are counted likewise. A percentage is null where the mean size is within the margin. Agreement between methods doesn't show that they're right.", "quantities": [{"quantity": "adsorption energy, in eV", "methods_and_checks": ["Plane-wave PAW DFT, with one adsorbate in a periodic slab's cell. A learned potential proposed the poses, r²SCAN+rVV10 relaxed the best, and the other functionals took its lowest structure, which they relaxed again on metals and left as it was elsewhere, so another form may be lower in them. Each value is for the lowest structure found in which the adsorbate stays whole, counted from the clean slab and the free adsorbate, and is negative for binding. A member that reacted in every start, or in effect in its lowest structure, is missing. Reactions weren't searched for and no barrier was calculated, so a member with no remark on a lower product may be only metastable too. Members can also differ in their cell, as each one's coverage shows, and unlike surfaces in their slab's thickness and in how fully they're ended."], "members": [{"member": "bare bixbyite In₂O₃(111)", "note": "0.6 per nm²; no bond to the surface", "r²SCAN+rVV10": -0.32, "rev-vdW-DF2": -0.22, "RPBE-D3": -0.25, "HSE06-D3": -0.31, "ωB97M-V": -0.32}, {"member": "fluorinated bixbyite In₂O₃(111), with 3.4 bridging F per nm²", "note": "0.6 per nm²; no bond to the surface; its class is unchecked against measurements", "r²SCAN+rVV10": -0.31, "rev-vdW-DF2": -0.23, "RPBE-D3": -0.26, "HSE06-D3": -0.3, "ωB97M-V": -0.31}, {"member": "fluorinated bixbyite In₂O₃(111), with 10.1 F per nm²", "note": "0.6 per nm²; no bond to the surface; its class is unchecked against measurements", "r²SCAN+rVV10": -0.31, "rev-vdW-DF2": -0.2, "RPBE-D3": -0.16, "HSE06-D3": -0.27, "ωB97M-V": -0.3}, {"member": "hydroxylated bixbyite In₂O₃(111), with 3.4 bridging OH per nm²", "note": "0.6 per nm²; no bond to the surface; its class is unchecked against measurements", "r²SCAN+rVV10": -0.29, "rev-vdW-DF2": -0.21, "RPBE-D3": -0.26, "HSE06-D3": -0.29, "ωB97M-V": -0.3}], "agreement": {"margin": 0.05, "all methods": {"on_each_member's_sign": {"agree": 4, "disagree": 0}, "on_each_pair's_order": {"agree": 0, "disagree": 0, "too_close_to_tell": 6}}, "rev-vdW-DF2 against r²SCAN+rVV10": {"on_each_member's_sign": {"agree": 4, "disagree": 0}, "on_each_pair's_order": {"agree": 0, "disagree": 0, "too_close_to_tell": 6}, "mean_difference": 0.0925, "mean_absolute_difference_as_percent_of_the_mean_size": 30.1, "mean_absolute_difference_in_changes_between_members_as_percent_of_their_mean_size": null}, "RPBE-D3 against r²SCAN+rVV10": {"on_each_member's_sign": {"agree": 4, "disagree": 0}, "on_each_pair's_order": {"agree": 0, "disagree": 0, "too_close_to_tell": 6}, "mean_difference": 0.075, "mean_absolute_difference_as_percent_of_the_mean_size": 24.4, "mean_absolute_difference_in_changes_between_members_as_percent_of_their_mean_size": null}, "HSE06-D3 against r²SCAN+rVV10": {"on_each_member's_sign": {"agree": 4, "disagree": 0}, "on_each_pair's_order": {"agree": 0, "disagree": 0, "too_close_to_tell": 6}, "mean_difference": 0.015, "mean_absolute_difference_as_percent_of_the_mean_size": 4.9, "mean_absolute_difference_in_changes_between_members_as_percent_of_their_mean_size": null}, "ωB97M-V against r²SCAN+rVV10": {"on_each_member's_sign": {"agree": 4, "disagree": 0}, "on_each_pair's_order": {"agree": 0, "disagree": 0, "too_close_to_tell": 6}, "mean_difference": 0.0, "mean_absolute_difference_as_percent_of_the_mean_size": 1.6, "mean_absolute_difference_in_changes_between_members_as_percent_of_their_mean_size": null}}}]}